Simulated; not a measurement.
{"formula": "SrAl", "space_group": "Pmmn", "property": "magnetic ground state among collinear orders", "method": {"name": "r²SCAN", "program": "dft", "known_error": "On metals with no moment on V to Ni or in an f shell in our tests, it told rightly whether a magnet has a net moment or is an antiferromagnet in 4 of 7, gave moments to 7 of 18 that have no magnetic order, and made weak magnets' moments several times too large. Its competing phases and elements may have used any of our builds. Put on one zero, their energies agreed within 0.13 meV per atom in nine of ten, but about one magnetic run in fifty ended in another state."}, "notes": ["The moments are spins alone, and a site's is that within a sphere whose radius is about 0.4 of its atom's shortest bond.", "A label such as Sr1 counts that element's sites, in the structure's order.", "The polarisation is averaged over about 0.1 eV."], "caution": "Some of these results are doubtful; see the notes after them.", "structure": {"origin_choice": 2, "cell": {"a": 5.892, "b": 9.986, "c": 10.314}, "sites": [["Sr", "2a", 0.25, 0.25, -0.0009], ["Sr", "4e", 0.25, 0.0656, 0.4164], ["Sr", "4e", 0.25, 0.5514, 0.8125], ["Al", "2b", 0.25, 0.75, 0.5407], ["Al", "4e", 0.25, 0.6132, 0.135], ["Al", "4f", 0.0052, 0.25, 0.6847]], "relaxed_in": "r²SCAN", "starting_structure": "a guess, made by putting other elements into another crystal's structure, and relaxing or resizing it with learned potentials"}, "values": {"magnetic_order": "ferromagnetic", "kind_of_order_is_decided_in_this_method": false, "net_moment_μB_per_formula_unit": 0.12, "magnetisation_T": 0.024, "site_moments_μB": {"Sr1": 0.04}, "spin_polarisation_at_fermi_level_percent": 2}, "ground_state": {"method": "r²SCAN", "program": "dft", "energy_above_hull_meV_per_atom": 15}, "notes_on_the_results": {"notes": ["Learned potentials relaxed some other structures of this formula and put them higher, and DFT didn't calculate them, so one may still be lower.", "The magnetic order is undecided, since a rougher run with opposed spins, which are slight within the atomic spheres, ended near or below parallel spins and wasn't followed up. The values are for the lowest of the other states. DFT often gives a metal weak moments that the real one lacks, so this one's may not be real.", "No state is clearly lower than this one, of those found from ten collinear starts. One rougher run, whose opposed spins are slight within the atomic spheres, ended 1.4 meV per Sr below parallel spins, and isn't counted among the other states."]}}